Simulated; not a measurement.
{"series": "added HF (2/3 for each (1×1) cell), on bare (-111) faces of the class: oxide", "what_changes": "the material, and with it the slab's cell and thickness", "about": "These values are gathered from the members' own records, and the series may have further members that aren't given here. A pair of members is compared in the methods that have both. The methods disagree on it if two put it in opposite orders, each by more than any stated margin, and it's otherwise too close to tell if one is within that margin. Signs are counted likewise. A percentage is null where the mean size is within the margin. Agreement between methods doesn't show that they're right.", "quantities": [{"quantity": "the mean energy of HF(g) → HF(surface, split or whole), in eV", "methods_and_checks": ["r²SCAN+rVV10, on the lowest structures that a search on learned potentials and DFT's relaxations found. A mean or a change counts from the starting surface. RPBE, rev-vdW-DF2 and HSE06 are single points on the r²SCAN+rVV10 structures and lattice, and of those only rev-vdW-DF2 has dispersion. The cell keeps the untreated lattice, so a modified layer can be strained. Energies have no zero-point, thermal or spin–orbit terms, and none is a barrier. These values haven't been checked against measurements."], "members": [{"member": "bare monoclinic HfO₂(-111), at 1.5 per nm²", "note": "The added atoms lie on the surface, and break none of its back bonds. Still whole: 0 of the 2 HF.", "r²SCAN+rVV10": -2.22, "RPBE": -1.44, "rev-vdW-DF2": -1.94, "HSE06": -1.88}, {"member": "bare monoclinic ZrO₂(-111), at 1.5 per nm²", "note": "The added atoms lie on the surface, and break none of its back bonds. Still whole: 0 of the 2 HF.", "r²SCAN+rVV10": -2.14, "RPBE": -1.31, "rev-vdW-DF2": -1.87, "HSE06": -1.75}], "agreement": {"margin": 0.03, "all methods": {"on_each_member's_sign": {"agree": 2, "disagree": 0}, "on_each_pair's_order": {"agree": 1, "disagree": 0}}, "RPBE against r²SCAN+rVV10": {"on_each_member's_sign": {"agree": 2, "disagree": 0}, "on_each_pair's_order": {"agree": 1, "disagree": 0}, "mean_difference": 0.805, "mean_absolute_difference_as_percent_of_the_mean_size": 36.9, "mean_absolute_difference_in_changes_between_members_as_percent_of_their_mean_size": 62.5}, "rev-vdW-DF2 against r²SCAN+rVV10": {"on_each_member's_sign": {"agree": 2, "disagree": 0}, "on_each_pair's_order": {"agree": 1, "disagree": 0}, "mean_difference": 0.275, "mean_absolute_difference_as_percent_of_the_mean_size": 12.6, "mean_absolute_difference_in_changes_between_members_as_percent_of_their_mean_size": 12.5}, "HSE06 against r²SCAN+rVV10": {"on_each_member's_sign": {"agree": 2, "disagree": 0}, "on_each_pair's_order": {"agree": 1, "disagree": 0}, "mean_difference": 0.365, "mean_absolute_difference_as_percent_of_the_mean_size": 16.7, "mean_absolute_difference_in_changes_between_members_as_percent_of_their_mean_size": 62.5}}}, {"quantity": "the rise of the vacuum level over the slab's inside, in eV", "methods_and_checks": ["r²SCAN+rVV10, on the lowest structures that a search on learned potentials and DFT's relaxations found. A mean or a change counts from the starting surface. RPBE, rev-vdW-DF2 and HSE06 are single points on the r²SCAN+rVV10 structures and lattice, and of those only rev-vdW-DF2 has dispersion. The cell keeps the untreated lattice, so a modified layer can be strained. Energies have no zero-point, thermal or spin–orbit terms, and none is a barrier. These values haven't been checked against measurements."], "members": [{"member": "bare monoclinic HfO₂(-111), at 1.5 per nm²", "r²SCAN+rVV10": -0.02, "RPBE": -0.01, "rev-vdW-DF2": -0.03, "HSE06": -0.01}, {"member": "bare monoclinic ZrO₂(-111), at 1.5 per nm²", "r²SCAN+rVV10": -0.23, "RPBE": -0.19, "rev-vdW-DF2": -0.22, "HSE06": -0.23}], "agreement": {"margin": 0.03, "all methods": {"on_each_member's_sign": {"agree": 1, "disagree": 0, "too_close_to_tell": 1}, "on_each_pair's_order": {"agree": 1, "disagree": 0}}, "RPBE against r²SCAN+rVV10": {"on_each_member's_sign": {"agree": 1, "disagree": 0, "too_close_to_tell": 1}, "on_each_pair's_order": {"agree": 1, "disagree": 0}, "mean_difference": 0.025, "mean_absolute_difference_as_percent_of_the_mean_size": 20.0, "mean_absolute_difference_in_changes_between_members_as_percent_of_their_mean_size": 14.3}, "rev-vdW-DF2 against r²SCAN+rVV10": {"on_each_member's_sign": {"agree": 1, "disagree": 0, "too_close_to_tell": 1}, "on_each_pair's_order": {"agree": 1, "disagree": 0}, "mean_difference": 0.0, "mean_absolute_difference_as_percent_of_the_mean_size": 8.0, "mean_absolute_difference_in_changes_between_members_as_percent_of_their_mean_size": 9.5}, "HSE06 against r²SCAN+rVV10": {"on_each_member's_sign": {"agree": 1, "disagree": 0, "too_close_to_tell": 1}, "on_each_pair's_order": {"agree": 1, "disagree": 0}, "mean_difference": 0.005, "mean_absolute_difference_as_percent_of_the_mean_size": 4.0, "mean_absolute_difference_in_changes_between_members_as_percent_of_their_mean_size": 4.8}}}]}